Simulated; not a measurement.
{"formula": "Ta2Ni9Au", "space_group": "P4/mmm", "property": "magnetic ground state among collinear orders", "method": {"name": "r²SCAN", "program": "dft", "known_error": "On metals of V to Ni other than oxides and halides in our tests, it told rightly whether a magnet has a net moment or is an antiferromagnet in 82 of 96, made strong magnets' net moments 14% too large on average, and gave moments to 13 of 22 that have no magnetic order. Its competing phases and elements may have used any of our builds. Put on one zero, their energies agreed within 0.13 meV per atom in nine of ten, but about one magnetic run in fifty ended in another state."}, "notes": ["The moments are spins alone, and a site's is that within a sphere whose radius is about 0.4 of its atom's shortest bond.", "A label such as Ni1 counts that element's sites, in the structure's order.", "The values with spin–orbit coupling rest on a further run, with no atom moved and the spins started along c. All the others leave it out.", "Moments that are too large can reverse the polarisation's sign, as they do in iron.", "In our tests r²SCAN made most magnetic metals' net moments too large, a few by over half. A weak moment can be several times too large, and even a large one may not be real."], "caution": "Some of these results are doubtful; see the notes after them.", "structure": {"cell": {"a": 3.638, "c": 10.949}, "sites": [["Ta", "2g", 0, 0, 0.3294], ["Ni", "1c", 0.5, 0.5, 0], ["Ni", "2e", 0, 0.5, 0.5], ["Ni", "2h", 0.5, 0.5, 0.3377], ["Ni", "4i", 0, 0.5, 0.1739], ["Au", "1a", 0, 0, 0]], "relaxed_in": "r²SCAN", "starting_structure": "a guess, made by putting other elements into a known structure and scaling its cell"}, "values": {"magnetic_order": "ferromagnetic", "kind_of_order_is_decided_in_this_method": false, "net_moment_μB_per_formula_unit": 0.13, "magnetisation_T": 0.01, "site_moments_μB": {"Ni1": 0.12}, "spin_polarisation_at_fermi_level_percent": -9, "with_spin_orbit": {"sizes_of_spin_moments_μB": {"Ni": {"from": 0.0, "to": 0.32}}, "net_spin_moment_μB_per_formula_unit": 0.39}, "without_it_on_the_same_k_points": {"sizes_of_spin_moments_μB": {"Ni": {"from": 0.0, "to": 0.33}}, "net_spin_moment_μB_per_formula_unit": 0.4}, "list_of_orders": [{"order": "spins opposed in none of the Ni1–Ni1 pairs at 3.64 Å and all at 10.95 Å (0.3 μB on Ni)", "energy_meV_per_magnetic_atom": -14.5}, {"order": "parallel spins (0.3 μB on Ni)", "energy_meV_per_magnetic_atom": -13.6}, {"order": "spins opposed in all of the Ni1–Ni1 pairs at 3.64 Å and all at 10.95 Å (0.4 μB on Ni)", "energy_meV_per_magnetic_atom": -10.9}, {"order": "spins opposed in all of the Ni1–Ni1 pairs at 3.64 Å and none at 10.95 Å (0.4 μB on Ni)", "energy_meV_per_magnetic_atom": -10.6}, {"order": "no moments", "energy_meV_per_magnetic_atom": 0}]}, "ground_state": {"method": "r²SCAN", "program": "dft", "energy_above_hull_meV_per_atom": 32}, "notes_on_the_results": {"notes": ["By their coarse meshes of k-points, the list's energies can be several meV off.", "The polarisation is averaged over about 0.1 eV, and is negative since it favours the minority spin.", "The magnetic order is undecided, since the lowest states are too close to rank with confidence. The values are for one of them. DFT often gives a metal weak moments that the real one lacks, so this one's may not be real.", "This is the lowest state found from eight collinear starts. The list's distances and energies, per magnetic atom, are from rougher runs with fewer k-points, on the structure relaxed from parallel spins. With the full k-points, and relaxed only where that promised a gain, the best other state lies within 0.1 meV per magnetic atom of it. The atoms that count as magnetic here are 1/9 of the Ni.", "Its states at the Fermi level have no value with spin–orbit coupling, since the ground state and the further runs with it and without it don't all have the same net moment, which may or may not be the coupling's doing."]}}